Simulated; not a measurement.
{"title": "Ordered monolayers of R–PO(OH)₂ (R = phenyl) on bare RuAl(110)", "method": "Plane-wave PAW DFT in VASP 6.6.1, at 0 K with no vibrations. rev-vdW-DF2 relaxed the structures, and r²SCAN+rVV10, optB88-vdW and BEEF-vdW are single points on those. The three vdW-DFs use VASP's recommended PAW datasets at 500 eV, and r²SCAN+rVV10 harder ones at 600 eV. The single points have real-space projectors, a dipole correction and on a metal a finer mesh of k-points than the relaxations. Smearing is Gaussian, of 0.15 eV on a metal and otherwise 0.03, and energies are extrapolated to none. At each density, rigid molecules with extended chains were packed from random starts, the learned potential PET-MAD-S with D3 relaxed and varied the best of those, and DFT relaxed the lowest few. The free molecule is the lowest of up to four conformers, with its chain extended. A second search on the potential began from the lowest arrangements of the heads and their protons that it had found with ethyl tails. Where a layer seemed to lie too high it had a further start, which was built from a like layer with another tail or on a like face, or came from a longer search on the potential. Further searches started with a ring lying flat on the face, and at each density also with an upright molecule beside it. That one was free to leave the face.", "known_errors": "This kind of calculation missed our marks against measured monolayers, each of which was compared at its measured density, or else at the one with the lowest energy per molecule. For 33 layers the change of work function was off by 0.5 to 0.6 eV (69 to 87%, by the functional), mostly too negative, which is about as poor as guessing one value. Only 8 of those were measured from a clean face, and there rev-vdW-DF2 was off by 0.4 eV (56%). The tilts of 22 were off by 23° (109%), mostly too large. The thicknesses of 13 were off by 18%, and the densities of 18 by 19%, both mostly too small. The energies are unchecked. A second, harder search of 55 random layers found a packing over 0.1 eV lower for 3 of them, by up to 0.3 eV (16%). It moved their changes of work function, which depend strongly on the packing, by about 0.14 eV (12%) on average, and by up to 1.6 eV. Finer k-points moved 16 layers' energies by at most 0.02 eV (0.3% on average). The layer is a perfect crystal with at most three molecules in its cell, on a flat face. So small a cell can space the heads unevenly, which overstates a layer's crowding. A real layer has disordered chains, domains and pinholes, and may rebuild the face, as thiolates do on Cu, Ag and Au by binding adatoms. The search started from the stated form of the head, with acidic protons free to move, so another form may be lower. No barrier to forming the layer, or to its falling apart, was calculated. The energies leave out the entropy that a gas loses on binding, and any solvent, so they don't by themselves say which density forms. ", "face": {"name": "bare RuAl(110)", "made": "The slab was cut from the bulk crystal, with 4 atomic layers. The lowest 2 are held at the bulk's places. It keeps the lattice constants of r²SCAN+rVV10, and was relaxed again in each layer's own cell.", "caveat": "In r²SCAN+rVV10 this slab is slightly lower with weak magnetic moments, which may be an artefact of the functional."}, "molecule": {"formula": "C₆H₇O₃P", "smiles": "OP(=O)(O)c1ccccc1", "R": "phenyl"}, "equation": "R–PO(OH)₂ → RPO₃H* + ½ H₂", "notation": "* marks what is on the face, and a negative energy is downhill from the clean face and the gas. A tilt is from the face's normal, and the thickness runs from the clean face's highest atom to each molecule's highest, both other than H, and is averaged over the cell's molecules. The change of work function is that of the vacuum level over the face, against that under the slab.", "layers": [{"molecules_per_nm²": 3.99, "area_per_molecule_Å²": 25.1, "molecules_in_the_cell": 2, "k_points": "4×8", "energy_of_the_equation_per_molecule_eV": {"rev-vdW-DF2": -2.3, "r²SCAN+rVV10": -2.42, "optB88-vdW": -2.58, "BEEF-vdW": -1.84}, "energy_per_area_in_rev-vdW-DF2_eV_per_nm²": -9.2, "change_of_work_function_eV": {"rev-vdW-DF2": -1.7, "r²SCAN+rVV10": -1.73, "optB88-vdW": -1.67, "BEEF-vdW": -1.58}, "work_function_of_the_clean_slab_eV": {"rev-vdW-DF2": 4.95, "r²SCAN+rVV10": 4.81, "optB88-vdW": 4.92, "BEEF-vdW": 4.91}, "tilt_of_each_tail_degrees": [33, 22], "thickness_Å": 6.9, "each_molecule's_bonds_to_the_face_Å": ["O–Al 1.89, O–Al 1.90", "O–Ru 2.20, O–Ru 2.26"], "packings_relaxed_with_the_potential": 238, "DFT's_other_packings_above_it_eV_per_molecule": [0.0, 0.1, 0.11]}, {"molecules_per_nm²": 3.19, "area_per_molecule_Å²": 31.3, "molecules_in_the_cell": 2, "k_points": "5×6", "energy_of_the_equation_per_molecule_eV": {"rev-vdW-DF2": -2.48, "r²SCAN+rVV10": -2.66, "optB88-vdW": -2.5, "BEEF-vdW": -1.5}, "energy_per_area_in_rev-vdW-DF2_eV_per_nm²": -7.9, "change_of_work_function_eV": {"rev-vdW-DF2": -0.25, "r²SCAN+rVV10": -0.28, "optB88-vdW": -0.21, "BEEF-vdW": -0.12}, "work_function_of_the_clean_slab_eV": {"rev-vdW-DF2": 4.95, "r²SCAN+rVV10": 4.81, "optB88-vdW": 4.92, "BEEF-vdW": 4.91}, "tilt_of_each_tail_degrees": [89, 52], "thickness_Å": 5.1, "each_molecule's_bonds_to_the_face_Å": ["O–Al 1.86, C–Ru 2.17, C–Ru 2.18, C–Al 2.23, C–Al 2.24, C–Ru 2.29, C–Ru 2.29, C–Ru 2.30, C–Al 2.37, C–Al 2.39, C–Ru 2.41", "O–Al 1.88, O–Ru 2.32"], "packings_relaxed_with_the_potential": 236, "DFT's_other_packings_above_it_eV_per_molecule": [0.04, 0.19, 0.29, 0.29, 0.35], "doubts": ["Some of these results are doubtful; see the notes after them."], "notes_on_the_results": {"doubts": ["A ring has leant over, and binds the metal through its own carbons, so its values are unlike an upright layer's, which in BEEF-vdW is often the lower."]}}], "between_the_densities": {"molecules_per_nm²_with_the_lowest_energy_per_molecule": {"rev-vdW-DF2": 3.19, "r²SCAN+rVV10": 3.19, "optB88-vdW": 3.99, "BEEF-vdW": 3.99}, "one_density_is_within_0.05_eV_of_the_lowest_in_every_method": false, "energy_of_each_added_molecule_eV": {"from 3.19 to 3.99 per nm²": {"rev-vdW-DF2": -1.6, "r²SCAN+rVV10": -1.4, "optB88-vdW": -2.9, "BEEF-vdW": -3.2}}, "note": "An added molecule's energy is a small difference between two layers, which magnifies their errors several times."}, "structure_of_one_layer": {"molecules_per_nm²": 3.99, "cell_Å": [[-8.93, 4.21, 0.0], [-2.977, -4.21, 0.0], [0.0, 0.0, 36.0]], "atoms_Å": ["Ru -5.95 -2.10 1.00 held", "Al -4.47 0.00 1.00 held", "Ru -5.95 0.00 3.10 held", "Al -4.47 2.10 3.10 held", "Ru -5.98 2.11 5.23", "Al -7.41 0.00 5.22", "Ru -9.01 -0.08 7.21", "Al -7.40 1.97 7.66", "Ru -2.98 -2.10 1.00 held", "Al -1.49 0.00 1.00 held", "Ru -2.98 0.00 3.10 held", "Al -4.47 -2.10 3.10 held", "Ru -5.96 -2.10 5.20", "Al -4.48 0.00 5.24", "Ru -5.91 -0.06 7.42", "Al -7.46 -2.10 7.29", "Ru -8.93 2.10 1.00 held", "Al -10.42 0.00 1.00 held", "Ru 0.00 0.00 3.10 held", "Al -1.49 -2.10 3.10 held", "Ru -2.96 -2.10 5.21", "Al -1.54 0.02 5.17", "Ru -2.96 0.01 7.37", "Al -4.44 -2.15 7.26", "Ru -5.95 2.10 1.00 held", "Al -7.44 0.00 1.00 held", "Ru -8.93 0.00 3.10 held", "Al -7.44 2.10 3.10 held", "Ru -8.91 2.15 5.33", "Al -10.39 0.04 5.11", "Ru -2.94 -4.31 7.14", "Al -1.58 -2.14 7.47", "O -7.81 2.34 9.47", "P -9.16 2.16 10.18", "O -10.23 1.53 9.25", "O -9.72 3.54 10.70", "C -8.93 1.14 11.62", "C -10.06 0.53 12.20", "C -9.92 -0.20 13.38", "C -8.66 -0.35 13.97", "C -7.54 0.24 13.38", "C -7.67 0.98 12.20", "H -10.61 3.83 10.26", "H -11.03 0.62 11.72", "H -10.80 -0.69 13.82", "H -8.56 -0.93 14.89", "H -6.55 0.11 13.84", "H -6.80 1.45 11.74", "O -3.02 0.03 9.57", "P -4.35 0.39 10.26", "O -5.61 -0.24 9.65", "O -4.53 1.97 10.32", "C -4.20 -0.19 11.95", "C -4.16 -1.58 12.17", "C -3.98 -2.07 13.46", "C -3.83 -1.19 14.53", "C -3.87 0.19 14.31", "C -4.05 0.69 13.02", "H -3.76 2.58 10.15", "H -4.25 -2.27 11.33", "H -3.96 -3.15 13.63", "H -3.69 -1.58 15.55", "H -3.75 0.88 15.15", "H -4.09 1.77 12.85"]}, "run_times": ["rev-vdW-DF2 relaxation of a molecule in VASP, with the learned potential PET-MAD-S choosing the steps, 2 runs (17 atoms): 363 to 450 s each on 32 vCPUs (AMD EPYC, Intel Xeon).", "single points of a molecule in VASP, in rev-vdW-DF2, optB88-vdW, BEEF-vdW (17 atoms): 207 s on 32 vCPUs (Intel Xeon).", "single points of a molecule in VASP, in r²SCAN+rVV10 (17 atoms): 248 s on 32 vCPUs (AMD EPYC).", "rev-vdW-DF2 relaxation of a molecule in VASP, with the learned potential PET-MAD-S choosing the steps (2 atoms): 160 s on 8 vCPUs (AMD EPYC).", "single points of a molecule in VASP, in rev-vdW-DF2, optB88-vdW, BEEF-vdW (2 atoms): 206 s on 8 vCPUs (AMD EPYC).", "single points of a molecule in VASP, in r²SCAN+rVV10 (2 atoms): 183 s on 8 vCPUs (AMD EPYC).", "search over packings with the learned potential PET-MAD-S and D3, 16 runs (56 to 72 atoms): 268 to 777 s each on 32 vCPUs (AMD EPYC, Intel Xeon).", "rev-vdW-DF2 relaxation in VASP, with the learned potential PET-MAD-S choosing the steps, 12 runs (64 to 72 atoms): 994 to 5,088 s each on 32 vCPUs (AMD EPYC, Intel Xeon).", "rev-vdW-DF2 relaxation in VASP, with the learned potential PET-MAD-S choosing the steps, 7 runs (32 to 40 atoms): 1,282 to 3,323 s each on 16 vCPUs (AMD EPYC, Intel Xeon).", "single points in VASP, in rev-vdW-DF2, optB88-vdW, BEEF-vdW, 4 runs (64 to 72 atoms): 2,594 to 3,659 s each on 32 vCPUs (AMD EPYC, Intel Xeon).", "single points in VASP, in rev-vdW-DF2, optB88-vdW, BEEF-vdW, 4 runs (32 to 40 atoms): 2,444 to 4,123 s each on 16 vCPUs (AMD EPYC, Intel Xeon).", "single points in VASP, in r²SCAN+rVV10, 4 runs (32 to 72 atoms): 2,191 to 5,047 s each on 32 vCPUs (AMD EPYC, Intel Xeon).", "single points in VASP, in rev-vdW-DF2, with spin, 2 runs (64 to 72 atoms): 775 to 1,120 s each on 32 vCPUs (AMD EPYC)."]}